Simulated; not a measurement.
{"formula": "Ba3In2Al3", "space_group": "P6_3/mmc", "property": "Bader charges", "method": {"name": "r²SCAN, with Bader's analysis of the density", "program": "our DFT code", "known_error": "In our tests on over 100 crystals, our DFT code's and VASP's mean charges of an element differed by 0.01 e in the median, and by about 0.3 e at most, in perchlorates, where our DFT code's match a calculation with all the electrons."}, "notes": ["Sites are numbered by element in the order of the structure's list, and are given only where an element's atoms differ by 0.05 e or more.", "A Bader charge is not an oxidation state: in a salt it's usually smaller, and in an alloy it also counts how the atoms share the space.", "Our own script averages the atoms' charges, and gives any maximum of the density on a bond between two like atoms of a non-metal or metalloid to those atoms.", "Electrons between the atoms, as in an electride, count as an atom's unless the density has a maximum there."], "values": {"mean_charges_e": {"Ba": 1.1, "In": -1.29, "Al": -0.25}, "charges_of_unlike_sites_e": {"Ba1": 1.2, "Ba2": 1.06}, "mean_basin_volumes_Å3": {"Ba": 30.3, "In": 40.7, "Al": 25.1}}, "structure": {"cell": {"a": 6.153, "c": 15.094}, "sites": [["Ba", "2a", 0, 0, 0], ["Ba", "4f", "1/3", "2/3", 0.1288], ["In", "4f", "1/3", "2/3", 0.6104], ["Al", "6h", 0.8495, 0.699, 0.25]], "relaxed_in": "r²SCAN", "starting_structure": "a guess, made by putting other elements into another crystal's structure, and relaxing or resizing it with learned potentials"}, "ground_state": {"method": "r²SCAN", "program": "our DFT code", "energy_above_hull_meV_per_atom": 5, "magnetic_order": "none"}, "run_times": {"this_property": ["Our DFT code, r²SCAN single point with Bader charges (16 atoms, 256 k-points): 16 s on 16 vCPUs (AMD EPYC)."]}}